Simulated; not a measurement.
{"property": "how strain changes a point defect's energies", "host": "zinc-blende InP", "formula": "InP", "defect": "S on a site of P paired with a vacancy of In", "symbol": "S_P–v_In", "method": "Plane-wave PAW DFT, in a supercell of 256 sites with one k-point away from Γ, Gaussian smearing of 0.01 eV and no symmetry, at 0 K and without vibrations, dispersion or spin–orbit coupling. Each charge starts from its own lowest site, structure and spin, which a search of many sites, rebonded shapes and random moves had found in r²SCAN and HSE06, without strain and with an older build. Other low shapes or spins were tried again here, and any that came lower was taken. HSE06 relaxed the atoms to 0.005 eV/Å without strain, and to 0.01 at each strain of the series. DD-r²SCAN and r²SCAN each moved the atoms again, without strain. Each method has its own lattice and elastic constants, and its cutoff's middle is 390 eV in HSE06, 450 eV in DD-r²SCAN and 450 eV in r²SCAN. DD-r²SCAN is a dielectric-dependent global hybrid on r²SCAN, whose 10.3% of exact exchange is the inverse of r²SCAN's optical permittivity. Each relaxed cell was searched for lower electronic states, with an open shell's net spin held. A strained one starts from the unstrained structure and magnetic order, so another form may come lower under strain. Dipoles come from the stress less the perfect supercell's, averaged over the defect's own symmetry. Charged formation energies have Kumagai and Oba's correction, with r²SCAN's static permittivity and its slope in the strain. Their dipoles take the band edge's own slope, in place of the program's estimated offset.", "known_error": "Against measurements, and as a share of their mean size, HSE06 missed the volumes of 12 dopants in Si, Ge, GaAs and diamond by 20% on average, the pressure shifts of 16 levels in Si, Ge, GaAs and InP by 19%, and the traceless dipoles of 6 defects in Si and diamond by 26%, with every clear sign right. Most of those levels' shifts are largely the band's own. No other host was checked, and so no oxide or nitride.", "definitions": "Strain and stress are positive in tension. The conventional cell's a lies along x and its b in the plane of x and y, and tensors are listed as xx, yy, zz, yz, xz and xy. The elastic dipole is minus the formation energy's slope in the strain, with the atoms' chemical potentials fixed. The relaxation volume is that energy's slope in the pressure, where 1 Å³ is 6.24 meV/GPa. It's the crystal's change of volume at a fixed number of sites. An atom's listed neighbours are only its nearest, and may leave out bonds that are over about a tenth longer. So these volumes and the series leave out the new site that a vacancy's atom may take elsewhere, which its formation volume and enthalpy would include. A charged defect's values depend on where its electrons go, and have the Fermi level tied to the valence band's top unless they name the conduction band. Where a strain splits either edge, dipoles and slopes take its mean, while the series takes the highest valence state and the lowest conduction one. Under biaxial strain the crystal is a film on the named plane with a free face, and under uniaxial stress a bar along the named direction with free sides, both by linear elasticity. Slopes are for the printed orientation under each equivalent plane or direction. The series takes at each sign the one that lowers the energy most, as if the defect could turn. Each charge is oriented and turned by itself, so the difference of two charges' printed slopes needn't be a level's.", "notes": ["At the charge 0: Another spin lay close in the search, so the spin is uncertain.", "By the search it can also take the charge +1, at which it wasn't strained.", "At a biaxial strain of -2% in HSE06, the charge 0 may have changed its form, as an atom moved 0.46 Å and its spin moved."], "host_crystal": {"space_group": "F-43m", "a_b_c_Å": {"HSE06": [5.902, 5.902, 5.902], "DD-r²SCAN": [5.892, 5.892, 5.892], "r²SCAN": [5.907, 5.907, 5.907]}, "volume_per_atom_Å3": {"HSE06": 25.7, "DD-r²SCAN": 25.57, "r²SCAN": 25.76}, "bulk_modulus_GPa": {"HSE06": 69, "DD-r²SCAN": 71, "r²SCAN": 68}, "elastic_constants_in_HSE06_GPa": {"C11": 100, "C12": 54, "C44": 47}, "band_gap_eV": {"HSE06": 1.36, "DD-r²SCAN": 1.53, "r²SCAN": 1.03}, "gap_under_pressure_meV_per_GPa": {"HSE06": 88.5, "DD-r²SCAN": 87.7, "r²SCAN": 85.5}, "dipole_to_add_per_unit_charge_for_the_conduction_band_in_HSE06_eV": [6.1, 6.1, 6.1, 0.0, 0.0, 0.0]}, "states": [{"charge": 0, "net_spin_μB": 2, "structure_in_HSE06": {"point_group_within_0.04_Å": "m", "in_words": "One S has 3 In at 2.54 to 2.55 Å, and lies on a site of P, which in the perfect crystal has 4 neighbours at a mean 2.56 Å. A site of In, which in the perfect crystal has 4 neighbours at a mean 2.56 Å, is empty, with 1 P at 2.22 Å, 1 S at 2.59 Å and 2 P at 2.70 Å from its middle. The host's other largest moves are P by 0.34 Å. The largest moments, in μB, are 0.67 on P and 0.67 on P.", "nearest_atoms_Å": ["S -0.75 -0.75 -0.74", "P 2.05 2.05 -0.50", "In -2.22 -2.22 0.70", "In 0.73 -2.20 -2.23", "In -2.20 0.73 -2.23", "P 2.33 -0.79 2.30", "P -0.79 2.33 2.30"]}, "Bader_charges_and_volumes_in_HSE06": "S -0.96 e and 33.9 Å³; the perfect host's In +0.99 e and 21.4 Å³; the perfect host's P -0.99 e and 30.0 Å³", "elastic_dipole_eV": {"HSE06": [-2.2, -2.2, -3.1, 1.4, 1.4, 1.8], "DD-r²SCAN": [-3.0, -3.0, -4.0, 1.5, 1.5, 1.9], "r²SCAN": [-5.6, -5.6, -5.6, 2.3, 2.3, 2.3]}, "relaxation_volume_Å3": {"HSE06": -5.8, "DD-r²SCAN": -7.6, "r²SCAN": -13.1}, "slopes_of_the_formation_energy": {"meV_per_%_of_biaxial_strain": {"(0 0 1)": {"HSE06": 10, "DD-r²SCAN": 16, "r²SCAN": 51}, "(0 1 0), (1 0 0)": {"HSE06": 30, "DD-r²SCAN": 38, "r²SCAN": 51}}, "meV_per_%_of_strain_under_uniaxial_stress": {"[1 1 0]": {"HSE06": -13, "DD-r²SCAN": -12, "r²SCAN": 2}, "[1 -1 0]": {"HSE06": 23, "DD-r²SCAN": 28, "r²SCAN": 48}, "[1 0 -1], [0 1 -1]": {"HSE06": 29, "DD-r²SCAN": 34, "r²SCAN": 48}, "[0 1 1], [1 0 1]": {"HSE06": 1, "DD-r²SCAN": 3, "r²SCAN": 2}}}}, {"charge": -1, "net_spin_μB": 1, "structure_in_HSE06": {"point_group_within_0.04_Å": "m", "in_words": "One S has 3 In at 2.54 to 2.55 Å, and lies on a site of P, which in the perfect crystal has 4 neighbours at a mean 2.56 Å. A site of In, which in the perfect crystal has 4 neighbours at a mean 2.56 Å, is empty, with 2 P at 2.25 Å, 1 S at 2.60 Å and 1 P at 2.69 Å from its middle. The host's other largest moves are P by 0.31 Å and P by 0.31 Å. The largest moments, in μB, are 0.67 on P.", "nearest_atoms_Å": ["S -0.75 -0.76 -0.75", "P 2.08 2.04 -0.53", "P -0.53 2.04 2.08", "In 0.73 -2.19 -2.23", "In -2.23 -2.19 0.73", "In -2.21 0.75 -2.21", "P 2.31 -0.78 2.31"]}, "Bader_charges_and_volumes_in_HSE06": "S -0.95 e and 32.9 Å³", "elastic_dipole_eV": {"HSE06": [-5.2, -6.1, -5.2, 1.8, -0.2, 1.8], "DD-r²SCAN": [-5.8, -6.8, -5.8, 1.9, -0.4, 1.9], "r²SCAN": [-6.2, -7.4, -6.2, 2.0, -0.4, 2.0]}, "relaxation_volume_Å3": {"HSE06": -12.7, "DD-r²SCAN": -13.8, "r²SCAN": -15.6}, "relaxation_volume_with_the_Fermi_level_at_the_conduction_band_Å3": {"HSE06": -26.9, "DD-r²SCAN": -27.8, "r²SCAN": -29.3}, "slopes_of_the_formation_energy": {"meV_per_%_of_biaxial_strain": {"(0 0 1), (1 0 0)": {"HSE06": 57, "DD-r²SCAN": 63, "r²SCAN": 69}, "(0 1 0)": {"HSE06": 39, "DD-r²SCAN": 41, "r²SCAN": 44}}, "meV_per_%_of_strain_under_uniaxial_stress": {"[1 1 0], [0 1 1]": {"HSE06": 10, "DD-r²SCAN": 12, "r²SCAN": 14}, "[1 -1 0], [0 1 -1]": {"HSE06": 46, "DD-r²SCAN": 50, "r²SCAN": 55}, "[1 0 -1]": {"HSE06": 17, "DD-r²SCAN": 17, "r²SCAN": 18}, "[1 0 1]": {"HSE06": 21, "DD-r²SCAN": 24, "r²SCAN": 26}}}}, {"charge": -2, "net_spin_μB": 0, "structure_in_HSE06": {"point_group_within_0.04_Å": "3m", "in_words": "One S has 3 In at 2.54 Å, and lies on a site of P, which in the perfect crystal has 4 neighbours at a mean 2.56 Å. A site of In, which in the perfect crystal has 4 neighbours at a mean 2.56 Å, is empty, with 3 P at 2.25 Å and 1 S at 2.61 Å from its middle. The host's other largest moves are P by 0.30 Å, P by 0.30 Å and P by 0.30 Å.", "nearest_atoms_Å": ["S -0.75 0.76 0.76", "P -0.54 -2.06 -2.06", "P 2.06 0.54 -2.06", "P 2.06 -2.06 0.54", "In -2.20 2.20 -0.75", "In -2.20 -0.75 2.20", "In 0.75 2.20 2.20"]}, "Bader_charges_and_volumes_in_HSE06": "S -0.94 e and 32.1 Å³", "elastic_dipole_eV": {"HSE06": [-7.7, -7.7, -7.7, 0.5, -0.5, -0.5], "DD-r²SCAN": [-8.1, -8.1, -8.1, 0.4, -0.4, -0.4], "r²SCAN": [-8.2, -8.2, -8.2, 0.4, -0.4, -0.4]}, "relaxation_volume_Å3": {"HSE06": -17.8, "DD-r²SCAN": -18.3, "r²SCAN": -19.3}, "relaxation_volume_with_the_Fermi_level_at_the_conduction_band_Å3": {"HSE06": -46.2, "DD-r²SCAN": -46.4, "r²SCAN": -46.6}, "slopes_of_the_formation_energy": {"meV_per_%_of_biaxial_strain": {"(0 0 1), (0 1 0), (1 0 0)": {"HSE06": 72, "DD-r²SCAN": 74, "r²SCAN": 75}}, "meV_per_%_of_strain_under_uniaxial_stress": {"[1 1 0], [0 1 -1], [1 0 1]": {"HSE06": 40, "DD-r²SCAN": 41, "r²SCAN": 41}, "[1 -1 0], [1 0 -1], [0 1 1]": {"HSE06": 31, "DD-r²SCAN": 33, "r²SCAN": 33}}}}], "levels": [{"transition": "(0/-1)", "above_the_valence_band_eV": {"HSE06": 0.42, "DD-r²SCAN": 0.45, "r²SCAN": 0.23}, "growth_of_its_distance_from_the_valence_band_meV_per_GPa": {"HSE06": -43, "DD-r²SCAN": -39, "r²SCAN": -15}, "growth_of_its_distance_from_the_conduction_band_meV_per_GPa": {"HSE06": 132, "DD-r²SCAN": 126, "r²SCAN": 101}}, {"transition": "(-1/-2)", "above_the_valence_band_eV": {"HSE06": 0.7, "DD-r²SCAN": 0.73, "r²SCAN": 0.48}, "growth_of_its_distance_from_the_valence_band_meV_per_GPa": {"HSE06": -32, "DD-r²SCAN": -28, "r²SCAN": -23}, "growth_of_its_distance_from_the_conduction_band_meV_per_GPa": {"HSE06": 121, "DD-r²SCAN": 116, "r²SCAN": 108}}], "agreement_of_the_methods": "Each of the defect's volumes and slopes has 3 methods. Of the 23 that aren't close to zero, they differ on the sign of 1 (the uniaxial slope for the charge 0 on [1 1 0]), and their range is a median 17% of the largest size. They agree on the order of the charges' volumes.", "series_in_HSE06": {"hydrostatic_pressure": {"volume_change_%": [-1.5, 0.0, 1.5], "pressure_GPa": [1.08, 0.0, -1.0], "band_gap_eV": [1.456, 1.364, 1.272], "charge_0": {"change_in_formation_energy_meV": [-52, 0, 25], "mean_distance_from_S_to_its_3_nearest_In_Å": [2.535, 2.544, 2.553], "mean_distance_from_an_empty_site_of_In_to_its_neighbours_Å": [2.48, 2.553, 2.616]}, "charge_-1": {"change_in_formation_energy_meV": [-97, 0, 70], "mean_distance_from_S_to_its_3_nearest_In_Å": [2.53, 2.539, 2.548], "mean_distance_from_an_empty_site_of_In_to_its_neighbours_Å": [2.385, 2.447, 2.503]}, "charge_-2": {"change_in_formation_energy_meV": [-132, 0, 105], "mean_distance_from_S_to_its_3_nearest_In_Å": [2.526, 2.536, 2.545], "mean_distance_from_an_empty_site_of_In_to_its_neighbours_Å": [2.295, 2.344, 2.393]}, "(0/-1)_above_the_valence_band_eV": [0.38, 0.424, 0.469], "(-1/-2)_above_the_valence_band_eV": [0.664, 0.699, 0.734]}, "biaxial_strain_on_(0 0 1)_unless_another_is_named": {"strain_%": [-2.0, -1.0, 0.0, 1.0, 2.0], "stress_GPa": [-2.05, -0.99, 0.0, 0.94, 1.82], "volume_change_per_unit_strain": 0.93, "band_gap_eV": [1.398, 1.384, 1.364, 1.24, 1.119], "rise_of_the_valence_top_beyond_its_mean_slope_meV": [75, 36, 0, 66, 127], "what_spin–orbit_coupling_would_add_to_that_rise_meV": [-3, -2, 0, -21, -28], "charge_0": {"plane": ["(0 1 0)", "(0 1 0)", null, "(0 0 1)", "(0 0 1)"], "change_in_formation_energy_meV": [-135, -46, 0, 0, -19], "mean_distance_from_S_to_its_3_nearest_In_Å": [2.534, 2.539, 2.544, 2.551, 2.557], "mean_distance_from_an_empty_site_of_In_to_its_neighbours_Å": [2.409, 2.505, 2.553, 2.589, 2.627]}, "charge_-1": {"plane": ["(0 0 1)", "(0 0 1)", null, "(0 1 0)", "(0 1 0)"], "change_in_formation_energy_meV": [-253, -108, 0, -36, -87], "mean_distance_from_S_to_its_3_nearest_In_Å": [2.527, 2.533, 2.539, 2.544, 2.55], "mean_distance_from_an_empty_site_of_In_to_its_neighbours_Å": [2.36, 2.408, 2.447, 2.48, 2.513]}, "charge_-2": {"change_in_formation_energy_meV": [-340, -155, 0, -69, -150], "mean_distance_from_S_to_its_3_nearest_In_Å": [2.525, 2.53, 2.536, 2.541, 2.548], "mean_distance_from_an_empty_site_of_In_to_its_neighbours_Å": [2.287, 2.316, 2.344, 2.375, 2.406]}, "(0/-1)_above_the_valence_band_eV": [0.306, 0.362, 0.424, 0.388, 0.356], "(-1/-2)_above_the_valence_band_eV": [0.613, 0.652, 0.699, 0.666, 0.636]}, "uniaxial_stress_along_[1 1 0]_unless_another_is_named": {"strain_%": [-1.0, 0.0, 1.0], "stress_GPa": [-0.97, 0.0, 0.94], "volume_change_per_unit_strain": 0.46, "band_gap_eV": [1.339, 1.364, 1.302], "rise_of_the_valence_top_beyond_its_mean_slope_meV": [51, 0, 32], "what_spin–orbit_coupling_would_add_to_that_rise_meV": [-18, 0, -8], "charge_0": {"direction": ["[1 0 -1]", null, "[1 1 0]"], "change_in_formation_energy_meV": [-38, 0, -16], "mean_distance_from_S_to_its_3_nearest_In_Å": [2.54, 2.544, 2.546], "mean_distance_from_an_empty_site_of_In_to_its_neighbours_Å": [2.524, 2.553, 2.568]}, "charge_-1": {"direction": ["[1 -1 0]", null, "[1 1 0]"], "change_in_formation_energy_meV": [-106, 0, -26], "mean_distance_from_S_to_its_3_nearest_In_Å": [2.535, 2.539, 2.54], "mean_distance_from_an_empty_site_of_In_to_its_neighbours_Å": [2.424, 2.447, 2.462]}, "charge_-2": {"direction": ["[1 1 0]", null, "[1 -1 0]"], "change_in_formation_energy_meV": [-149, 0, -38], "mean_distance_from_S_to_its_3_nearest_In_Å": [2.531, 2.536, 2.537], "mean_distance_from_an_empty_site_of_In_to_its_neighbours_Å": [2.33, 2.344, 2.359]}, "(0/-1)_above_the_valence_band_eV": [0.356, 0.424, 0.415], "(-1/-2)_above_the_valence_band_eV": [0.657, 0.699, 0.687]}}, "run_times": ["r²SCAN relaxation and search for lower states of the perfect supercell, in the DFT code (256 atoms): 167 s on 32 vCPUs (AMD EPYC).", "r²SCAN relaxation, in the DFT code, 6 runs (255 atoms): 249 to 1,001 s each on 32 vCPUs (AMD EPYC 9755, Intel Xeon 6975P-C).", "HSE06 relaxation and search for lower states of the perfect supercell, in the DFT code (256 atoms): 72 s on one H200.", "HSE06 relaxation, in the DFT code, 2 runs (255 atoms): 43 to 44 s each on one H100.", "HSE06 relaxation and search for lower states, in the DFT code, 3 runs (255 atoms): 73 to 82 s each on one H100.", "HSE06 relaxations and searches for lower states under strain of the perfect supercell, in the DFT code, 5 runs (256 atoms): 112 to 225 s each on one H200.", "HSE06 relaxations and searches for lower states under strain of the perfect supercell, in the DFT code (256 atoms): 220 s on one H100.", "HSE06 relaxations and searches for lower states under strain, in the DFT code, 3 runs (255 atoms): 534 to 617 s each on one H100.", "DD-r²SCAN relaxation and search for lower states of the perfect supercell, in the DFT code (256 atoms): 83 s on one H200.", "DD-r²SCAN relaxation and search for lower states, in the DFT code, 3 runs (255 atoms): 99 to 126 s each on one H100.", "r²SCAN relaxation and search for lower states, in the DFT code, 3 runs (255 atoms): 327 to 1,390 s each on 32 vCPUs (AMD EPYC 9755, Intel Xeon 6975P-C)."]}